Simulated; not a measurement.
{"subject": "Diffusion of H along the Σ3 (111)[1-10] symmetric tilt boundary of Al (fcc)", "series": ["Solutes and the host's own atoms diffusing along the Σ3 (111)[1-10] symmetric tilt boundary of Al (fcc), in which the moving element changes", "Diffusion of H along grain boundaries of Al (fcc), in which the boundary changes", "Diffusion of H along the Σ3 (111)[1-10] symmetric tilt boundary of metals, in which the host changes"], "method": "Plane-wave PAW r²SCAN, at a cutoff of 510 eV, with no spin–orbit coupling, zero-point energy, tunnelling or entropy. The periodic cell has 144 sites and one defect, 9.8 Å from its images. Its size is fixed, as are the atoms at its second boundary, 13.9 Å away. The perfect crystal's cell has 108 sites, and meshes that are about as dense. A learned potential proposed the defect's forms and the hops between them, some of several atoms at once, within about 4.5 Å of the boundary. An optimiser of ours then relaxed on r²SCAN's forces the forms that might be lowest, and the forms and saddles of the lowest routes, aiming at 0.03 eV/Å, on 6 k-points and with a Gaussian smearing of 0.25 eV. Those runs had no spin. Hops in which atoms pass from site to site in a ring round the cell were left out. Each relaxed hop was traced from end to end, in steps that move no atom by more than about 0.7 Å, so a short one may have no points but its ends and its top. No frequencies were calculated. Each energy is a single point on 24 k-points, with a search for lower electronic states, extrapolated from a smearing of 0.15 eV. There the program solves a few k-points and interpolates to the rest, and the search's trials take a coarser mesh. The other methods are such single points on r²SCAN's deciding structures, on 24 k-points, scaled to their own volume of Al: PBEsol (480 eV, lengths × 1.0048) and RPBE (480 eV, lengths × 1.0177). Lengths, charges and moments are r²SCAN's. A route is a chain of hops that carries H on without end, at least partly along the named direction, and its migration barrier is its highest point over that defect's lowest form. Each activation energy counts from the lowest state in its own cell, so where the boundary binds the mover it can have a higher one than the crystal and still carry more. An activation energy adds the cost of forming that defect from the lowest state of H in the same cell, with the host's atoms taken from or given to the perfect crystal. H was made to travel only as an interstitial.", "known_errors": "In random cases without a gap, a second search, twice as hard and on another potential, changed the easiest direction's value by 0.03 eV on average (2% of the mean value), and by over 0.1 eV in 4 of 32, and the other direction's by 0.02 eV on average (1% of the mean value), and by over 0.1 eV in 3 of 32. In tests, mostly of metals' grain boundaries, a new search in a cell of about twice the area changed the easiest direction's value by 0.15 eV on average (8% of the mean value), and by over 0.1 eV in 7 of 12, and the other direction's by 0.13 eV on average (6% of the mean value), and by over 0.1 eV in 3 of 11. One ordered boundary or interface at 0 K isn't a real one, which is more disordered and has many routes.", "lab_check": "This sort missed its lab check, of activation energies in metals. Differences between guests in one metal were off by 0.41 eV, or 148% of their measured size. Differences between metals' self-diffusion were off by 0.50 eV, or 54% of their measured size. Most guests' measurements are of the triple product, which includes segregation, and were compared with the route's top over the guest in the perfect crystal. The median of three of our higher-energy boundaries stood for a polycrystal. Each was taken in its easiest direction, though a real polycrystal needs the harder ones too.", "clean_boundary": {"method": "r²SCAN", "crystal": "fcc", "sigma": 3, "disorientation_deg": 60.0, "energy_J_m2": 0.067, "excess_volume_A": 0.03, "work_of_separation_J_m2": 1.82, "roomiest_hole_radius_A": 2.0, "roomiest_hole_radius_in_the_bulk_A": 2.0, "repeat_in_coincidence_cells": 1, "found_by": "A search of 4,520 trials on interatomic potentials, ranked by the learned PET-MAD, varied the grains' slide, the boundary's number of atoms and its repeat, at the crystal's composition. r²SCAN relaxed the lowest candidates, and this is the lowest of those that ended soundly, or the simplest that ties with it."}, "in_the_perfect_crystal": [{"defect": "H on a site", "searched": {"PET-MAD": {"starts": 5, "forms": 1}, "r²SCAN": {"forms": 1}}, "forms": [{"form": "A", "H": {"neighbours_A": {"Al": [1.84, 1.84, 1.84]}, "next_atom_beyond_those_A": 3.19, "Voronoi_volume_A3": 13.8, "from_the_nearest_Al_site_A": 1.54}, "over_the_lowest_form_eV": {"r²SCAN": 0.0}}], "lowest_form_over_the_lowest_state_of_H_here_eV": {"r²SCAN": 0.32, "PBEsol": 0.42, "RPBE": 0.3}}, {"defect": "H as an interstitial", "searched": {"PET-MAD": {"starts": 23, "forms": 2, "paths": 7}, "r²SCAN": {"forms": 2, "paths": 2, "further_tops_looked_at": 1}}, "forms": [{"form": "A", "H": {"neighbours_A": {"Al": [1.84, 1.85, 1.85, 1.85]}, "next_atom_beyond_those_A": 3.3, "Voronoi_volume_A3": 9.8}, "over_the_lowest_form_eV": {"r²SCAN": 0.0}}], "lowest_form_over_the_lowest_state_of_H_here_eV": {"r²SCAN": 0.0, "PBEsol": 0.0, "RPBE": 0.0}, "main_hops": [{"hop": 1, "between_forms": ["A", "A"], "atoms_that_move_A": [["H", 1.99]], "H_at_the_top": {"neighbours_A": {"Al": [1.78, 1.78, 1.78]}, "next_atom_beyond_those_A": 2.59, "Voronoi_volume_A3": 9.3}, "top_over_its_two_ends_eV": {"r²SCAN": [0.21, 0.21]}, "top_over_the_lowest_form_eV": {"r²SCAN": 0.21}}], "lowest_route_in_any_direction": {"hops_in_a_repeat": 2, "repeat_A": 2.83, "highest_hop": 1, "migration_barrier_eV": {"r²SCAN": 0.21, "PBEsol": 0.17, "RPBE": 0.18}}}], "at_the_boundary": [{"defect": "H on a site", "searched": {"PET-MAD": {"starts": 10, "forms": 3}, "r²SCAN": {"forms": 2}}, "forms": [{"form": "A", "H": {"height_A": 2.82, "neighbours_A": {"Al": [1.83, 1.84, 1.84]}, "next_atom_beyond_those_A": 3.19, "Voronoi_volume_A3": 13.8, "from_the_nearest_Al_site_A": 1.55}, "over_the_lowest_form_eV": {"r²SCAN": 0.0}}], "lowest_form_over_the_lowest_state_of_H_here_eV": {"r²SCAN": 0.29, "PBEsol": 0.4, "RPBE": 0.26}}, {"defect": "H as an interstitial", "searched": {"PET-MAD": {"starts": 44, "forms": 6, "paths": 41}, "r²SCAN": {"forms": 5, "paths": 9, "further_tops_looked_at": 5}}, "forms": [{"form": "A", "H": {"height_A": 2.89, "neighbours_A": {"Al": [1.84, 1.85, 1.85, 1.85]}, "next_atom_beyond_those_A": 3.29, "Voronoi_volume_A3": 9.9}, "over_the_lowest_form_eV": {"r²SCAN": 0.0}}, {"form": "B", "H": {"height_A": 0.53, "neighbours_A": {"Al": [1.81, 1.81, 1.81]}, "next_atom_beyond_those_A": 2.45, "Voronoi_volume_A3": 9.3}, "over_the_lowest_form_eV": {"r²SCAN": 0.0}}, {"form": "C", "H": {"height_A": 4.05, "neighbours_A": {"Al": [1.83, 1.85, 1.85, 1.85]}, "next_atom_beyond_those_A": 3.28, "Voronoi_volume_A3": 9.8}, "over_the_lowest_form_eV": {"r²SCAN": 0.01}}, {"form": "D", "H": {"height_A": 1.72, "neighbours_A": {"Al": [1.84, 1.85, 1.85, 1.86]}, "next_atom_beyond_those_A": 3.29, "Voronoi_volume_A3": 9.9}, "over_the_lowest_form_eV": {"r²SCAN": 0.03}}, {"form": "E", "H": {"height_A": 0.69, "neighbours_A": {"Al": [1.78, 1.86, 1.87, 1.87]}, "next_atom_beyond_those_A": 3.01, "Voronoi_volume_A3": 9.6}, "over_the_lowest_form_eV": {"r²SCAN": 0.14}}], "lowest_form_over_the_lowest_state_of_H_here_eV": {"r²SCAN": 0.0, "PBEsol": 0.0, "RPBE": 0.0}, "main_hops": [{"hop": 1, "between_forms": ["B", "E"], "atoms_that_move_A": [["H", 2.02]], "H_at_the_top": {"height_A": 0.83, "neighbours_A": {"Al": [1.76, 1.77, 1.77]}, "next_atom_beyond_those_A": 2.43, "Voronoi_volume_A3": 9.6}, "top_over_its_two_ends_eV": {"r²SCAN": [0.23, 0.09]}, "top_over_the_lowest_form_eV": {"r²SCAN": 0.23}}], "lowest_route_along_[1-10]": {"hops_in_a_repeat": 2, "repeat_A": {"[1-10]": 1.41, "[11-2]": 2.45}, "highest_hop": 1, "migration_barrier_eV": {"r²SCAN": 0.23, "PBEsol": 0.2, "RPBE": 0.18}}, "lowest_route_along_[11-2]": {"hops_in_a_repeat": 2, "repeat_A": {"[1-10]": 1.41, "[11-2]": 2.45}, "highest_hop": 1, "migration_barrier_eV": {"r²SCAN": 0.23, "PBEsol": 0.2, "RPBE": 0.18}}}], "result": {"in the perfect crystal": {"carried_in_r²SCAN_by": "H as an interstitial", "activation_energy_eV": {"r²SCAN": 0.21, "PBEsol": 0.17, "RPBE": 0.18}}, "along [1-10]": {"carried_in_r²SCAN_by": "H as an interstitial", "activation_energy_eV": {"r²SCAN": 0.23, "PBEsol": 0.2, "RPBE": 0.18}}, "along [11-2]": {"carried_in_r²SCAN_by": "H as an interstitial", "activation_energy_eV": {"r²SCAN": 0.23, "PBEsol": 0.2, "RPBE": 0.18}}, "segregation_energy_eV_negative_if_bound": {"r²SCAN": -0.03, "PBEsol": -0.05, "RPBE": -0.04}, "easiest_top_over_the_lowest_state_in_the_perfect_crystal_eV": {"r²SCAN": 0.19, "PBEsol": 0.16, "RPBE": 0.15}, "easiest_direction_less_the_perfect_crystal_eV": {"r²SCAN": 0.02, "PBEsol": 0.03, "RPBE": 0.01}, "agreement": "In r²SCAN, PBEsol and RPBE the difference is within 0.05 eV of zero.", "with_the_segregation_energy_counted": {"about": "That difference plus the segregation energy is the change in the activation energy of the flux of H, while it's dilute and in equilibrium with the perfect crystal. A strongly bound one soon fills its sites, and then gains less.", "easiest_direction_less_the_perfect_crystal_eV": {"r²SCAN": -0.02, "PBEsol": -0.02, "RPBE": -0.03}, "agreement": "In r²SCAN, PBEsol and RPBE the difference is within 0.05 eV of zero."}, "log10_rates": {"about": "The common logarithm of (kT/h) exp(−E/kT), per second, with that activation energy as E. The prefactor is assumed, and entropies and correlation are left out, so it may be off by a few powers of ten.", "at_100_C": {"easiest direction": {"r²SCAN": 9.8, "PBEsol": 10.2, "RPBE": 10.5, "spread": 0.7}, "perfect crystal": {"r²SCAN": 10.1, "PBEsol": 10.6, "RPBE": 10.5, "spread": 0.5}}, "at_400_C": {"easiest direction": {"r²SCAN": 11.4, "PBEsol": 11.6, "RPBE": 11.8, "spread": 0.4}, "perfect crystal": {"r²SCAN": 11.6, "PBEsol": 11.9, "RPBE": 11.8, "spread": 0.3}}}}, "structures": {"of": "H as an interstitial, at the boundary, relaxed in r²SCAN", "cell_A": [[8.4739, 4.8924, 0.0], [-8.4739, 4.8924, 0.0], [0.0, 0.0, 27.7267]], "boundary_at_z_A": 13.86, "symbols": "Al Al Al Al Al Al Al Al Al Al Al Al Al Al Al Al Al Al Al Al Al Al Al Al Al Al Al Al Al Al Al Al Al Al Al Al Al Al Al Al Al Al Al Al Al Al Al Al Al Al Al Al Al Al Al Al Al Al Al Al Al Al Al Al Al Al Al Al Al Al Al Al Al Al Al Al Al Al Al Al Al Al Al Al Al Al Al Al Al Al Al Al Al Al Al Al Al Al Al Al Al Al Al Al Al Al Al Al Al Al Al Al Al Al Al Al Al Al Al Al Al Al Al Al Al Al Al Al Al Al Al Al Al Al Al Al Al Al Al Al Al Al Al Al H", "lowest_form_A": [[-4.94, 6.12, 0.0], [-3.53, 3.67, 0.0], [-2.12, 6.12, 0.0], [-0.71, 8.56, 0.0], [-0.71, 3.67, 0.0], [0.71, 6.12, 0.0], [2.12, 8.56, 0.0], [0.71, 1.22, 0.0], [2.12, 3.67, 0.0], [3.53, 6.12, 0.0], [4.94, 3.67, 0.0], [6.36, 6.12, 0.0], [-3.53, 5.3, 2.32], [-3.53, 6.93, 4.62], [-4.94, 6.12, 6.93], [-3.53, 5.3, 9.24], [-3.52, 6.93, 11.54], [-4.93, 6.12, 13.87], [-3.52, 7.05, 16.14], [-3.52, 5.31, 18.61], [-4.95, 6.12, 20.83], [-3.53, 6.94, 23.11], [-3.53, 5.3, 25.41], [-2.12, 2.85, 2.32], [-2.12, 4.49, 4.62], [-3.53, 3.67, 6.93], [-2.12, 2.86, 9.24], [-2.11, 4.49, 11.54], [-3.52, 3.68, 13.87], [-2.02, 4.44, 16.14], [-2.12, 2.87, 18.48], [-3.53, 3.66, 20.83], [-2.11, 4.48, 23.11], [-2.12, 2.85, 25.41], [-0.7, 5.3, 2.32], [-0.7, 6.93, 4.62], [-2.12, 6.12, 6.93], [-0.7, 5.3, 9.24], [-0.7, 6.93, 11.54], [-2.11, 6.12, 13.87], [-0.72, 6.93, 16.19], [-0.71, 5.3, 18.48], [-2.1, 6.12, 20.83], [-0.7, 6.93, 23.11], [-0.7, 5.3, 25.41], [0.71, 7.75, 2.32], [0.71, 9.38, 4.62], [-0.7, 8.56, 6.93], [0.71, 7.75, 9.23], [0.71, 9.38, 11.53], [-0.7, 8.56, 13.86], [0.68, 9.37, 16.18], [0.7, 7.74, 18.49], [-0.7, 8.56, 20.8], [0.71, 9.38, 23.1], [0.71, 7.75, 25.41], [0.71, 2.85, 2.32], [0.71, 4.49, 4.62], [-0.7, 3.67, 6.93], [0.71, 2.85, 9.23], [0.72, 4.49, 11.53], [-0.68, 3.66, 13.84], [0.74, 4.47, 16.18], [0.72, 2.85, 18.49], [-0.7, 3.67, 20.8], [0.71, 4.49, 23.1], [0.7, 2.86, 25.41], [2.12, 5.3, 2.32], [2.12, 6.93, 4.62], [0.71, 6.12, 6.93], [2.12, 5.3, 9.23], [2.12, 6.93, 11.53], [0.71, 6.12, 13.86], [2.1, 6.92, 16.18], [2.12, 5.3, 18.49], [0.71, 6.12, 20.8], [2.12, 6.93, 23.1], [2.12, 5.3, 25.4], [3.53, 7.75, 2.32], [3.53, 9.38, 4.62], [2.12, 8.56, 6.93], [3.53, 7.75, 9.24], [3.54, 9.38, 11.54], [2.11, 8.55, 13.84], [3.44, 9.33, 16.14], [3.54, 7.76, 18.48], [2.12, 8.56, 20.8], [3.53, 9.38, 23.11], [3.53, 7.74, 25.41], [2.12, 0.41, 2.32], [2.12, 2.04, 4.62], [0.71, 1.22, 6.93], [2.12, 0.41, 9.24], [2.12, 2.04, 11.54], [0.72, 1.22, 13.86], [2.14, 2.03, 16.19], [2.13, 0.41, 18.48], [0.71, 1.23, 20.8], [2.11, 2.04, 23.11], [2.12, 0.41, 25.41], [3.53, 2.85, 2.32], [3.54, 4.49, 4.62], [2.12, 3.67, 6.93], [3.53, 2.85, 9.24], [3.54, 4.49, 11.53], [2.14, 3.67, 13.86], [3.54, 4.52, 16.18], [3.54, 2.85, 18.48], [2.12, 3.67, 20.8], [3.53, 4.49, 23.1], [3.53, 2.85, 25.41], [4.94, 5.3, 2.32], [4.95, 6.93, 4.62], [3.53, 6.12, 6.93], [4.94, 5.3, 9.23], [4.95, 6.93, 11.54], [3.54, 6.13, 13.86], [4.95, 6.96, 16.19], [4.95, 5.31, 18.49], [3.53, 6.12, 20.8], [4.94, 6.93, 23.11], [4.94, 5.3, 25.41], [6.36, 2.86, 2.32], [6.36, 4.49, 4.62], [4.95, 3.67, 6.93], [6.36, 2.85, 9.24], [6.36, 4.49, 11.53], [4.95, 3.7, 13.84], [6.36, 4.52, 16.18], [6.35, 2.85, 18.48], [4.94, 3.67, 20.8], [6.36, 4.49, 23.1], [6.36, 2.86, 25.41], [7.77, 5.3, 2.32], [7.77, 6.93, 4.62], [6.36, 6.12, 6.93], [7.77, 5.3, 9.23], [7.78, 6.93, 11.53], [6.37, 6.13, 13.86], [7.8, 6.92, 16.18], [7.77, 5.3, 18.49], [6.36, 6.12, 20.8], [7.77, 6.93, 23.1], [7.77, 5.3, 25.4], [-3.53, 5.3, 16.76]], "top_of_the_easiest_route_A": [[-4.94, 6.12, 0.0], [-3.53, 3.67, 0.0], [-2.12, 6.12, 0.0], [-0.71, 8.56, 0.0], [-0.71, 3.67, 0.0], [0.71, 6.12, 0.0], [2.12, 8.56, 0.0], [0.71, 1.22, 0.0], [2.12, 3.67, 0.0], [3.53, 6.12, 0.0], [4.94, 3.67, 0.0], [6.36, 6.12, 0.0], [-3.53, 5.3, 2.32], [-3.53, 6.94, 4.62], [-4.94, 6.12, 6.92], [-3.53, 5.3, 9.23], [-3.52, 6.94, 11.53], [-4.92, 6.11, 13.87], [-3.51, 6.92, 16.19], [-3.53, 5.3, 18.5], [-4.94, 6.11, 20.8], [-3.53, 6.93, 23.11], [-3.53, 5.3, 25.41], [-2.12, 2.86, 2.32], [-2.11, 4.49, 4.62], [-3.53, 3.67, 6.92], [-2.12, 2.86, 9.23], [-2.13, 4.5, 11.51], [-3.55, 3.66, 13.86], [-2.11, 4.47, 16.19], [-2.12, 2.85, 18.5], [-3.53, 3.67, 20.8], [-2.12, 4.48, 23.11], [-2.12, 2.85, 25.41], [-0.71, 5.3, 2.32], [-0.7, 6.94, 4.62], [-2.11, 6.12, 6.93], [-0.7, 5.3, 9.24], [-0.7, 6.95, 11.52], [-2.1, 6.11, 13.86], [-0.7, 6.92, 16.19], [-0.72, 5.3, 18.53], [-2.12, 6.12, 20.81], [-0.71, 6.93, 23.11], [-0.71, 5.3, 25.41], [0.71, 7.75, 2.32], [0.71, 9.38, 4.62], [-0.7, 8.56, 6.92], [0.71, 7.75, 9.23], [0.71, 9.39, 11.53], [-0.69, 8.57, 13.87], [0.72, 9.36, 16.2], [0.71, 7.74, 18.49], [-0.7, 8.56, 20.8], [0.71, 9.37, 23.11], [0.71, 7.74, 25.41], [0.71, 2.85, 2.32], [0.71, 4.49, 4.62], [-0.7, 3.67, 6.93], [0.71, 2.86, 9.24], [0.71, 4.49, 11.56], [-0.8, 3.66, 13.81], [0.71, 4.52, 16.33], [0.71, 2.84, 18.52], [-0.7, 3.66, 20.81], [0.71, 4.48, 23.11], [0.7, 2.85, 25.41], [2.12, 5.3, 2.32], [2.12, 6.94, 4.62], [0.71, 6.12, 6.92], [2.12, 5.3, 9.24], [2.13, 6.95, 11.52], [0.72, 6.15, 13.84], [2.13, 6.92, 16.19], [2.14, 5.3, 18.53], [0.71, 6.12, 20.81], [2.12, 6.93, 23.11], [2.12, 5.3, 25.41], [3.53, 7.75, 2.32], [3.54, 9.38, 4.62], [2.12, 8.56, 6.92], [3.53, 7.75, 9.23], [3.53, 9.38, 11.53], [2.13, 8.57, 13.87], [3.54, 9.37, 16.19], [3.54, 7.74, 18.49], [2.12, 8.56, 20.8], [3.53, 9.37, 23.11], [3.53, 7.74, 25.41], [2.12, 0.41, 2.32], [2.12, 2.04, 4.62], [0.71, 1.23, 6.93], [2.12, 0.41, 9.23], [2.12, 2.04, 11.53], [0.72, 1.21, 13.86], [2.14, 2.03, 16.2], [2.12, 0.4, 18.5], [0.71, 1.22, 20.81], [2.12, 2.04, 23.11], [2.12, 0.4, 25.41], [3.53, 2.86, 2.32], [3.53, 4.49, 4.62], [2.12, 3.67, 6.93], [3.54, 2.86, 9.23], [3.56, 4.5, 11.51], [2.24, 3.66, 13.81], [3.54, 4.47, 16.19], [3.54, 2.85, 18.5], [2.12, 3.66, 20.81], [3.53, 4.48, 23.11], [3.53, 2.85, 25.41], [4.94, 5.3, 2.32], [4.95, 6.94, 4.62], [3.53, 6.12, 6.93], [4.95, 5.3, 9.23], [4.95, 6.94, 11.54], [3.53, 6.11, 13.86], [4.94, 6.92, 16.19], [4.95, 5.3, 18.5], [3.54, 6.12, 20.81], [4.95, 6.93, 23.11], [4.94, 5.3, 25.41], [6.36, 2.86, 2.32], [6.36, 4.49, 4.62], [4.95, 3.67, 6.93], [6.36, 2.86, 9.23], [6.37, 4.49, 11.53], [4.99, 3.66, 13.86], [6.36, 4.48, 16.19], [6.36, 2.85, 18.49], [4.95, 3.67, 20.8], [6.36, 4.48, 23.11], [6.36, 2.85, 25.41], [7.77, 5.3, 2.32], [7.77, 6.94, 4.62], [6.36, 6.12, 6.92], [7.77, 5.3, 9.23], [7.78, 6.93, 11.53], [6.36, 6.11, 13.87], [7.77, 6.92, 16.2], [7.78, 5.3, 18.5], [6.36, 6.11, 20.8], [7.77, 6.93, 23.11], [7.77, 5.3, 25.41], [0.72, 3.88, 14.69]]}, "run_times": ["search for forms and paths on the learned potential PET-MAD, 19 runs (108 to 145 atoms): 2 to 329 s each on 8 vCPUs (AMD EPYC, Intel Xeon).", "search for forms and paths on the learned potential PET-MAD (145 atoms): 519 s on 16 vCPUs (Intel Xeon).", "force constants on the learned potential PET-MAD, from which DFT's optimiser starts, 10 runs (144 to 145 atoms): 43 to 114 s each on 8 vCPUs (AMD EPYC, Intel Xeon).", "r²SCAN relaxations of forms, paths and saddles in the DFT code, 13 runs (144 to 145 atoms): 9 to 47 s each on one H100.", "r²SCAN single point, with a search for lower electronic states, in the DFT code, 8 runs (144 to 145 atoms): 17 to 25 s each on one H100.", "PBEsol stresses of the perfect crystal, for its lattice, in the DFT code (1 atoms): 4 s on 16 vCPUs (AMD EPYC).", "PBEsol single point, with a search for lower electronic states, in the DFT code, 5 runs (144 to 145 atoms): 14 to 25 s each on one H100.", "RPBE stresses of the perfect crystal, for its lattice, in the DFT code (1 atoms): 4 s on 16 vCPUs (AMD EPYC).", "RPBE single point, with a search for lower electronic states, in the DFT code, 5 runs (144 to 145 atoms): 14 to 18 s each on one H100.", "r²SCAN relaxations of forms, paths and saddles in the DFT code, 5 runs (108 to 145 atoms): 53 to 282 s each on 8 vCPUs (AMD EPYC, Intel Xeon 6975P-C).", "r²SCAN single point, with a search for lower electronic states, in the DFT code (108 atoms): 115 s on 16 vCPUs (AMD EPYC).", "PBEsol single point, with a search for lower electronic states, in the DFT code (108 atoms): 13 s on one H200.", "RPBE single point, with a search for lower electronic states, in the DFT code (108 atoms): 16 s on one H200.", "r²SCAN single point, with a search for lower electronic states, in the DFT code, 3 runs (108 to 109 atoms): 123 to 138 s each on 8 vCPUs (AMD EPYC).", "PBEsol single point, with a search for lower electronic states, in the DFT code, 3 runs (108 to 109 atoms): 55 to 62 s each on 8 vCPUs (AMD EPYC).", "RPBE single point, with a search for lower electronic states, in the DFT code, 3 runs (108 to 109 atoms): 65 to 79 s each on 8 vCPUs (AMD EPYC)."]}